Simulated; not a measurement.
{"formula": "Ti5Sn3P", "space_group": "P6_3/mcm", "property": "plasma frequency and Fermi velocity", "method": {"name": "r²SCAN", "program": "The DFT code and BoltzTraP2 26.3.1", "known_error": "In our tests on 28 metals, its plasma frequencies missed the measured ones by 13% in the median and were mostly too high, most of all in the magnets Fe and FeSn, at 1.7 and 2.6 times the measured."}, "notes": ["BoltzTraP2 interpolated the bands from 390 irreducible k-points. The sums over the Fermi surface are at 300 K, without spin–orbit coupling. The plasma frequency is Drude's, unscreened. All electrons are taken to have one mean free path λ, which isn't calculated. Correlations that make electrons heavier are left out."], "structure": {"cell": {"a": 8.157, "c": 5.553}, "sites": [["Ti", "4d", "1/3", "2/3", 0], ["Ti", "6g", 0.2486, 0, 0.25], ["Sn", "6g", 0.5997, 0, 0.25], ["P", "2b", 0, 0, 0]], "relaxed_in": "r²SCAN", "starting_structure": "a guess, made by putting other elements into another crystal's structure, and relaxing or resizing it with learned potentials"}, "values": {"plasma_frequency_eV": 2.4, "rms_fermi_velocity_1e5_m_per_s": 2.61, "resistivity_times_mean_free_path_1e-16_ohm_m2": 23.2, "lowest_plasma_frequency_eV": 2.07, "highest_plasma_frequency_eV": 2.95, "resistivity_times_mean_free_path_along_best_axis_1e-16_ohm_m2": 16.0, "resistivity_times_mean_free_path_along_worst_axis_1e-16_ohm_m2": 30.0}, "ground_state": {"method": "r²SCAN", "program": "dft", "energy_above_hull_meV_per_atom": 0, "magnetic_order": "none"}, "notes_on_the_results": {"notes": ["The plasma frequency is 2.07 eV in the ab plane and 2.95 along c, with a root mean square of 2.40. On their own k-mesh, these sums have 0.58 states per eV and atom at the Fermi level.", "The resistivity times λ is 30.0 × 10⁻¹⁶ Ω m² in the ab plane and 16.0 along c, with a harmonic mean of 23.2."]}, "run_times": {"this_property": ["r²SCAN single point with band energies, 7 runs (18 atoms, 175 k-points): from 9 s (bands at 35 k-points) to 42 s (bands at 320 k-points) on 16 vCPUs (AMD EPYC), summing to 3.1 min.", "BoltzTraP2, band interpolation and Boltzmann transport, 4 runs (18 atoms): from 4 s (13 bands, 171 irreducible k-points) to 8 s (12 bands, 70 irreducible k-points) on 4 vCPUs (Intel Xeon), summing to 24 s.", "Together these used 52 vCPU-minutes."]}}